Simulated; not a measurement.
{"series": "Paramagnetic pairs with S on a site of Ge in germanium, at the charge 0", "what_changes": "its partner (a small v is a vacancy)", "about": "These values are gathered from the members' own records, and the series may have further members that aren't given here. A pair of members is compared in the methods that have both. The methods disagree on it if two put it in opposite orders, each by more than any stated margin, and it's otherwise too close to tell if one is within that margin. Signs are counted likewise. A percentage is null where the mean size is within the margin. Agreement between methods doesn't show that they're right.", "quantities": [{"quantity": "the principal hyperfine coupling of ⁷³Ge, for the shell and along the axis where it's largest in HSE06, in MHz", "methods_and_checks": ["These are calculated by DFT in VASP, in HSE06, a dielectric-dependent PBE0, r²SCAN and PBEsol, all at HSE06's static structure, with no spin–orbit coupling. Even in the hybrids, a small isotropic part can be off by tens of per cent or more for that reason, as each record's tests on radicals show. Each cell has one k-point. For the same spin density a coupling goes as 1/S. Against measured couplings, HSE06's median error in size was 7% for nuclei other than transition-metal guests' own, which passed our check, and 39% for those, which missed it: d³ and d⁵ ions were too small, and the d⁷ and d⁸ ions of Co, Ni and Cu too large."], "members": [{"member": "Al_Ge, S = 1/2", "note": "its one k-point may be rough; its spin is spread widely. In PBEsol this coupling differs between the one k-point and a mesh by 20% of the larger.", "HSE06": -62.6}, {"member": "B_Ge, S = 1/2", "note": "In PBEsol this coupling differs between the one k-point and a mesh by 15% of the larger.", "HSE06": -227.0, "DD-PBE0": -179.0, "r²SCAN": -217.0, "PBEsol": -101.0}, {"member": "Bi_Ge, S = 1/2", "note": "its one k-point may be rough; never the lowest charge. In PBEsol this coupling differs between the one k-point and a mesh by 25% of the larger.", "HSE06": -257.0, "DD-PBE0": -220.0, "r²SCAN": -243.0, "PBEsol": -194.0}, {"member": "Ga_Ge, S = 1/2", "note": "its one k-point may be rough; its spin is spread widely. In PBEsol this coupling differs between the one k-point and a mesh by 22% of the larger.", "HSE06": -64.3}, {"member": "In_Ge, S = 1/2", "note": "its one k-point may be rough; its spin is spread widely. In PBEsol this coupling differs between the one k-point and a mesh by 28% of the larger.", "HSE06": -67.0}]}]}